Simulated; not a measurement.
{"material": "Fm-3m PbSe(100) on P4₂/mnm GeO₂(100)", "family": "junctions of semiconductors and insulators", "design": {"substrate": "GeO2", "film": "PbSe", "fit": 1}, "method": "One abrupt interface between two stoichiometric slabs in vacuum, at 0 K, with the film strained to the substrate. Indices are on the axes of each space group's standard setting. Each crystal was relaxed beforehand in r²SCAN+rVV10 in VASP. The learned potential PET-MAD ranked its faces and endings, and with D3 chose the arrangement, and but for magnetic metals and some other magnets set the film's thinning and inner displacements and each slab's far face, which DFT holds as they are. r²SCAN+rVV10 in our DFT code (PAW, 480 eV, dipole correction) relaxed up to 6 Å on each side of the interface, and the same atoms of each slab alone, for up to three pairs of endings. The values are those of the pair with the highest work of separation less the cost of its two cuts, which is the potential's. Band edges are those of the unstrained bulk crystals in HSE06, plus any spin–orbit shift, lined up by the atoms' potentials in each slab's middle, and followed to the interface along any field there. The spin–orbit shifts of PbSe are HSE06's own, on that build. They're how far the whole zone's edges move, against the mean potential, when the coupling is turned on. The spin–orbit shifts of GeO₂ are from r²SCAN in VASP.", "check_against_measurements": {"summary": "The valence offsets were compared with published measurements on 103 pairs, whatever face was measured, and the conduction offsets on 40, many of them derived from measured gaps. They were 0.91 and 0.93 eV off (root mean square). Half of the valence offsets were within 0.38 eV, but 19 missed by over 1 eV, and the worst by 3.9 eV. Sorted afterwards, those with a face that is said to be made neutral by a partly filled plane, or with a warning of a field, did no better than predicting no change, and those with a gap of over 6 eV were about 1.2 eV off. The work and the dipole are unchecked. About a fifth of the library was added after this comparison: most of its magnets, ordered alloys and semimetals, every crystal of over 24 atoms, and those with Pr, Nd or a noble gas.", "properties": {"valence offset": {"bar": "missed, with a mean error in a change of 0.92 eV, against a bar of 0.35 and 1.76 for predicting no change", "least_change_taken_as_resolved": "0.95 eV"}, "conduction offset": {"bar": "missed, with a mean error in a change of 0.70 eV, against a bar of 0.35 and 1.42 for predicting no change", "least_change_taken_as_resolved": "0.95 eV"}}}, "known_limit": "Our DFT code often warns that a k-mesh, which is shifted off Γ, lacks the crystal's symmetry. For 107 bulk crystals with that warning, the HSE06 gaps were within 0.1 eV of VASP's. Its effect on the slabs is untested.", "warnings": ["Nothing tests how far the two crystals would react in time, or whether this interface could be grown. Other faces, endings or oxygen contents can give very different values."], "caution": "Some of these results are doubtful; see the notes after them.", "substrate": {"formula": "GeO2", "space_group": "P4_2/mnm", "lattice_lengths_A": [4.4, 4.4, 2.875], "face": "(100)", "cells_in_the_ending": 1, "outer_planes_before_relaxing": "O, Ge at 0.9 Å, O at 1.7 Å, O at 2.2 Å", "on_the_relaxed_bare_face": "each element's outermost atom lies at a depth of 0.0 Å for O and 1.0 Å for Ge", "hse06_gap_eV": 3.75, "r2scan_rvv10_gap_without_spin_orbit_coupling_eV": 2.51, "spin_orbit_coupling_included": true, "bare_ionisation_energy_eV": 9.57, "bare_electron_affinity_eV": 5.82}, "film": {"formula": "PbSe", "space_group": "Fm-3m", "lattice_lengths_A": [6.145, 6.145, 6.145], "face": "(100)", "cells_in_the_ending": 1, "outer_planes_before_relaxing": "PbSe, PbSe at 3.1 Å", "on_the_relaxed_bare_face": "each element's outermost atom lies at a depth of 0.0 Å for Se and 0.0 Å for Pb", "note": "The lattice lengths are the unstrained crystal's, and the bare levels the strained film's.", "hse06_gap_eV": 0.15, "r2scan_rvv10_gap_without_spin_orbit_coupling_eV": 0.57, "spin_orbit_coupling_included": true, "bare_ionisation_energy_eV": 4.52, "bare_electron_affinity_eV": 4.36}, "fit": "2 cells of PbSe(100) on 3 of GeO₂(100), with [011] along [010], in 37.9 Å² and 104 atoms; the film is strained by +1.2% and −0.7% in the plane and +0.2% along its normal", "values": {"valence_offset_eV": 4.12, "conduction_offset_eV": 0.53, "work_of_separation_J_per_m2": 0.44, "shortest_distance_across_A": 2.74, "interface_dipole_eV": -0.93, "alignment": "a broken gap (type III), with the lower conduction edge in GeO₂ and the higher valence edge in PbSe"}, "standard_errors": {"valence_offset_eV": 0.2, "conduction_offset_eV": 0.2, "interface_dipole_eV": 0.2}, "definitions": {"valence_offset_eV": "The film's valence edge less the substrate's.", "conduction_offset_eV": "The film's conduction edge less the substrate's.", "work_of_separation_J_per_m2": "The energy to part the interface into two relaxed slabs, with the film still strained.", "shortest_distance_across_A": "The shortest distance between an atom of the substrate and one of the film.", "interface_dipole_eV": "How far joining raises the film's levels against the substrate's, from where a common vacuum level puts them.", "standard_errors": "Rough allowances for tied endings, a field in a slab, charge in r²SCAN's bands or a semimetal's gap on the k-mesh. They aren't statistical, and leave out the method's own error."}, "search": ["the learned potential PET-MAD, with D3's dispersion, relaxed 32 placings, and has a work of separation of 0.63 J/m² for this one", "GeO₂ ends, before relaxing and in one cell of its face, in O, Ge at 0.9 Å, O at 1.7 Å, O at 2.2 Å", "PbSe ends, before relaxing and in one cell of its face, in PbSe, PbSe at 3.1 Å"], "other_endings": [], "bonding": "shortest distance across 2.74 Å (Pb–O, the film's atom first); contacts within 1.17 times their covalent radii and 0.7 Å of both atoms' shortest: none", "structure": {"cell_A": [[0.0, 4.4, 0.0], [-8.626, 0.0, 0.0], [0.0, 0.0, 56.0]], "symbols": "O Ge O O Ge O O Ge O O Ge O O Ge O O Ge O O Ge O O Ge O O Ge O O Ge O O Ge O O Ge O O Ge O O Ge O O Ge O O Ge O O Ge O O Ge O O Ge O O Ge O O Ge O O Ge O O Ge O O Ge O Pb Se Pb Se Pb Se Pb Se Pb Se Pb Se Pb Se Pb Se Pb Se Pb Se Pb Se Pb Se Pb Se Pb Se Pb Se Pb Se", "substrate_atoms": 72, "positions_from_the_learned_potential_A": [[-5.75, 1.6, 7.25], [-4.31, 2.12, 8.23], [-5.75, 3.2, 9.0], [-4.31, 0.92, 9.61], [-5.75, 0.0, 10.42], [-4.31, 3.54, 11.27], [-5.75, 1.34, 11.78], [-4.31, 2.2, 12.63], [-5.75, 3.06, 13.48], [-4.31, 0.86, 13.97], [-5.75, 0.0, 14.83], [-4.31, 3.54, 15.68], [-5.75, 1.34, 16.17], [-4.31, 2.2, 17.03], [-5.75, 3.06, 17.88], [-4.31, 0.86, 18.37], [-5.75, 0.0, 19.23], [-4.31, 3.55, 20.11], [-5.75, 1.34, 20.62], [-4.31, 2.21, 21.41], [-5.75, 3.12, 22.29], [-4.31, 1.02, 22.88], [-5.74, 4.35, 23.62], [-4.29, 3.81, 24.62], [-2.88, 1.6, 7.25], [-1.44, 2.12, 8.23], [-2.88, 3.2, 9.0], [-1.44, 0.92, 9.61], [-2.88, 0.0, 10.42], [-1.44, 3.54, 11.27], [-2.88, 1.34, 11.78], [-1.44, 2.2, 12.63], [-2.88, 3.06, 13.48], [-1.44, 0.86, 13.97], [-2.88, 0.0, 14.83], [-1.44, 3.54, 15.68], [-2.88, 1.34, 16.17], [-1.44, 2.2, 17.03], [-2.88, 3.06, 17.88], [-1.44, 0.86, 18.37], [-2.88, 0.0, 19.23], [-1.44, 3.56, 20.11], [-2.88, 1.34, 20.62], [-1.44, 2.22, 21.41], [-2.87, 3.12, 22.26], [-1.44, 1.02, 22.88], [-2.87, 4.35, 23.59], [-1.46, 3.81, 24.62], [-0.0, 1.6, 7.25], [-7.19, 2.12, 8.23], [-8.63, 3.2, 9.0], [-7.19, 0.92, 9.61], [-8.63, 0.0, 10.42], [-7.19, 3.54, 11.27], [-0.0, 1.34, 11.78], [-7.19, 2.2, 12.63], [0.0, 3.06, 13.48], [-7.19, 0.86, 13.97], [0.0, 0.0, 14.83], [-7.19, 3.54, 15.68], [0.0, 1.34, 16.17], [-7.19, 2.2, 17.03], [0.0, 3.06, 17.88], [-7.19, 0.86, 18.37], [0.0, 0.0, 19.23], [-7.19, 3.56, 20.11], [-8.62, 1.34, 20.62], [-7.19, 2.22, 21.43], [-8.62, 3.12, 22.29], [-7.19, 1.01, 22.91], [-0.01, 4.35, 23.63], [-7.19, 3.82, 24.65], [-0.72, 1.45, 48.73], [-2.87, 3.64, 48.75], [-2.87, 3.64, 45.85], [-0.72, 1.44, 45.84], [-0.71, 1.45, 42.65], [-2.87, 3.65, 42.65], [-2.87, 3.65, 39.57], [-0.71, 1.45, 39.57], [-0.71, 1.45, 36.49], [-2.87, 3.65, 36.49], [-2.87, 3.65, 33.41], [-0.71, 1.45, 33.41], [-0.71, 1.44, 30.2], [-2.87, 3.65, 30.26], [-2.87, 3.6, 27.25], [-0.7, 1.47, 27.34], [-5.03, 1.45, 48.73], [-7.19, 3.64, 48.75], [-7.18, 3.64, 45.85], [-5.03, 1.44, 45.84], [-5.02, 1.45, 42.65], [-7.18, 3.65, 42.65], [-7.18, 3.65, 39.57], [-5.02, 1.45, 39.57], [-5.02, 1.45, 36.49], [-7.18, 3.65, 36.49], [-7.18, 3.65, 33.41], [-5.02, 1.45, 33.41], [-5.03, 1.45, 30.2], [-7.18, 3.65, 30.35], [-7.18, 3.61, 27.3], [-5.04, 1.47, 27.34]], "relaxed_positions_A": [[-5.75, 1.6, 7.25], [-4.31, 2.12, 8.23], [-5.75, 3.2, 9.0], [-4.31, 0.92, 9.61], [-5.75, 0.0, 10.42], [-4.31, 3.54, 11.27], [-5.75, 1.34, 11.78], [-4.31, 2.2, 12.63], [-5.75, 3.06, 13.48], [-4.31, 0.86, 13.97], [-5.75, 0.0, 14.83], [-4.31, 3.54, 15.68], [-5.75, 1.34, 16.17], [-4.31, 2.2, 17.03], [-5.75, 3.06, 17.88], [-4.31, 0.86, 18.37], [-5.75, 0.0, 19.23], [-4.32, 3.54, 20.07], [-5.75, 1.34, 20.59], [-4.32, 2.21, 21.42], [-5.75, 3.13, 22.25], [-4.31, 1.01, 22.86], [-5.74, 4.33, 23.64], [-4.29, 3.76, 24.57], [-2.88, 1.6, 7.25], [-1.44, 2.12, 8.23], [-2.88, 3.2, 9.0], [-1.44, 0.92, 9.61], [-2.88, 0.0, 10.42], [-1.44, 3.54, 11.27], [-2.88, 1.34, 11.78], [-1.44, 2.2, 12.63], [-2.88, 3.06, 13.48], [-1.44, 0.86, 13.97], [-2.88, 0.0, 14.83], [-1.44, 3.54, 15.68], [-2.88, 1.34, 16.17], [-1.44, 2.2, 17.03], [-2.88, 3.06, 17.88], [-1.44, 0.86, 18.37], [-2.88, 0.0, 19.23], [-1.44, 3.54, 20.07], [-2.88, 1.34, 20.59], [-1.43, 2.21, 21.42], [-2.88, 3.12, 22.22], [-1.44, 1.01, 22.86], [-2.87, 4.33, 23.59], [-1.46, 3.76, 24.57], [-0.0, 1.6, 7.25], [-7.19, 2.12, 8.23], [-8.63, 3.2, 9.0], [-7.19, 0.92, 9.61], [-8.63, 0.0, 10.42], [-7.19, 3.54, 11.27], [-0.0, 1.34, 11.78], [-7.19, 2.2, 12.63], [0.0, 3.06, 13.48], [-7.19, 0.86, 13.97], [0.0, 0.0, 14.83], [-7.19, 3.54, 15.68], [0.0, 1.34, 16.17], [-7.19, 2.2, 17.03], [0.0, 3.06, 17.88], [-7.19, 0.86, 18.37], [0.0, 0.0, 19.23], [-7.19, 3.54, 20.08], [-8.62, 1.34, 20.59], [-7.19, 2.21, 21.44], [-8.63, 3.13, 22.25], [-7.19, 1.0, 22.88], [-0.01, 4.33, 23.64], [-7.19, 3.77, 24.6], [-0.72, 1.43, 48.65], [-2.87, 3.62, 48.67], [-2.87, 3.62, 45.78], [-0.72, 1.42, 45.77], [-0.71, 1.42, 42.57], [-2.87, 3.62, 42.57], [-2.87, 3.62, 39.49], [-0.71, 1.42, 39.49], [-0.71, 1.42, 36.41], [-2.87, 3.62, 36.41], [-2.87, 3.62, 33.34], [-0.71, 1.42, 33.34], [-0.71, 1.42, 30.18], [-2.87, 3.63, 30.21], [-2.87, 3.55, 27.28], [-0.7, 1.44, 27.23], [-5.03, 1.43, 48.65], [-7.19, 3.62, 48.67], [-7.18, 3.62, 45.78], [-5.03, 1.42, 45.77], [-5.02, 1.42, 42.57], [-7.18, 3.62, 42.57], [-7.18, 3.62, 39.49], [-5.02, 1.42, 39.49], [-5.02, 1.42, 36.41], [-7.18, 3.62, 36.41], [-7.18, 3.62, 33.34], [-5.02, 1.42, 33.34], [-5.03, 1.42, 30.18], [-7.18, 3.63, 30.29], [-7.18, 3.56, 27.34], [-5.04, 1.44, 27.23]], "largest_force_eV_per_A": 0.026}, "notes_on_the_results": {"warnings": ["The slab of GeO₂ carries a field, by which its levels are put 0.16 eV lower at the interface than in its middle. The values are less sure for that.", "Spin–orbit coupling may close or invert PbSe's gap, so its edges may be out by a few tenths of an eV.", "In r²SCAN's narrower gaps the two crystals' bands overlap, so charge that passes between them may make the offsets too small.", "The comparison with measurements had no search of the whole zone, and took every spin–orbit shift from r²SCAN, so it doesn't test how the edges of PbSe are found here."]}, "run_times": ["structure search with the learned potential PET-MAD and D3 (104 atoms): 321 s on 16 vCPUs (AMD EPYC).", "r²SCAN+rVV10 potentials and edges of a bulk crystal in our DFT code, 2 runs (2 to 6 atoms): 4 s each on 16 vCPUs (AMD EPYC).", "HSE06 band edges of a bulk crystal in our DFT code, 2 runs (2 to 6 atoms): 5 to 6 s each on 16 vCPUs (AMD EPYC).", "r²SCAN+rVV10 relaxation of a slab in our DFT code, 3 runs (32 to 104 atoms): 42 to 237 s each on 16 vCPUs (AMD EPYC, Intel Xeon).", "r²SCAN+rVV10 single point of a slab in our DFT code, 3 runs (32 to 104 atoms): 35 to 164 s each on 16 vCPUs (Intel Xeon).", "HSE06 band edges of GeO₂, at listed points and over the zone, in our DFT code (6 atoms): 7 s on 16 vCPUs (AMD EPYC).", "HSE06 band edges of PbSe, at listed points and over the zone, in our DFT code (2 atoms): 9 s on 16 vCPUs (Intel Xeon).", "HSE06 band edges of PbSe over the zone, without and with spin–orbit coupling, each started from r²SCAN, in our DFT code (2 atoms): 41 s on 16 vCPUs (Intel Xeon)."]}